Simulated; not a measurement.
{"material": "I4/mmm Cs₂HgO₂(110) on F-43m ZnSe(110)", "family": "junctions of semiconductors and insulators", "design": {"substrate": "ZnSe", "film": "Cs2HgO2", "fit": 1}, "method": "One abrupt interface between two stoichiometric slabs in vacuum, at 0 K, with the film strained to the substrate. Indices are on the axes of each space group's standard setting. Each crystal was relaxed beforehand in r²SCAN+rVV10 in VASP. The learned potential PET-MAD ranked its faces and endings, and with D3 chose the arrangement, and but for magnetic metals and some other magnets set the film's thinning and inner displacements and each slab's far face, which DFT holds as they are. r²SCAN+rVV10 in our DFT code (PAW, 480 eV, dipole correction) relaxed up to 6 Å on each side of the interface, and the same atoms of each slab alone, for up to three pairs of endings. The values are those of the pair with the highest work of separation less the cost of its two cuts, which is the potential's less what the bare slabs gain in DFT. Band edges are those of the unstrained bulk crystals in HSE06, plus any spin–orbit shift from r²SCAN in VASP, lined up by the atoms' potentials in each slab's middle, and followed to the interface along any field there.", "check_against_measurements": {"summary": "The valence offsets were compared with published measurements on 103 pairs, whatever face was measured, and the conduction offsets on 40, many of them derived from measured gaps. They were 0.91 and 0.93 eV off (root mean square). Half of the valence offsets were within 0.38 eV, but 19 missed by over 1 eV, and the worst by 3.9 eV. Sorted afterwards, those with a face that is said to be made neutral by a partly filled plane, or with a warning of a field, did no better than predicting no change, and those with a gap of over 6 eV were about 1.2 eV off. The work and the dipole are unchecked. About a fifth of the library was added after this comparison: most of its magnets, ordered alloys and semimetals, every crystal of over 24 atoms, and those with Pr, Nd or a noble gas.", "properties": {"valence offset": {"bar": "missed, with a mean error in a change of 0.92 eV, against a bar of 0.35 and 1.76 for predicting no change", "least_change_taken_as_resolved": "0.95 eV"}, "conduction offset": {"bar": "missed, with a mean error in a change of 0.70 eV, against a bar of 0.35 and 1.42 for predicting no change", "least_change_taken_as_resolved": "0.95 eV"}}}, "known_limit": "Our DFT code often warns that a k-mesh, which is shifted off Γ, lacks the crystal's symmetry. For 107 bulk crystals with that warning, the HSE06 gaps were within 0.1 eV of VASP's. Its effect on the slabs is untested.", "warnings": ["Nothing tests how far the two crystals would react in time, or whether this interface could be grown. Other faces, endings or oxygen contents can give very different values."], "caution": "Some of these results are doubtful; see the notes after them.", "substrate": {"formula": "ZnSe", "space_group": "F-43m", "lattice_lengths_A": [5.645, 5.645, 5.645], "face": "(110)", "cells_in_the_ending": 1, "outer_planes_before_relaxing": "ZnSe, ZnSe at 2.0 Å", "on_the_relaxed_bare_face": "each element's outermost atom lies at a depth of 0.0 Å for Se and 0.6 Å for Zn", "hse06_gap_eV": 2.34, "r2scan_rvv10_gap_without_spin_orbit_coupling_eV": 1.87, "spin_orbit_coupling_included": true, "bare_ionisation_energy_eV": 6.18, "bare_electron_affinity_eV": 3.84}, "film": {"formula": "Cs2HgO2", "space_group": "I4/mmm", "lattice_lengths_A": [4.358, 4.358, 14.579], "face": "(110)", "cells_in_the_ending": 1, "outer_planes_before_relaxing": "Cs₂HgO₂, Cs₂HgO₂ at 3.1 Å", "on_the_relaxed_bare_face": "each element's outermost atom lies at a depth of 0.0 Å for Cs, 0.1 Å for O and 0.1 Å for Hg", "note": "The lattice lengths are the unstrained crystal's, and the bare levels the strained film's.", "hse06_gap_eV": 3.41, "r2scan_rvv10_gap_without_spin_orbit_coupling_eV": 2.44, "spin_orbit_coupling_included": true, "bare_ionisation_energy_eV": 4.64, "bare_electron_affinity_eV": 1.23}, "fit": "2 cells of Cs₂HgO₂(110) on 4 of ZnSe(110), with [1-11] along [1-10], in 90.1 Å² and 140 atoms; the film is strained by +4.0% and −3.6% in the plane and −0.9% along its normal", "values": {"valence_offset_eV": -0.93, "conduction_offset_eV": 0.14, "work_of_separation_J_per_m2": 0.48, "shortest_distance_across_A": 1.96, "interface_dipole_eV": -2.47, "alignment": "between types I and II, as the two conduction edges are nearly level"}, "standard_errors": {}, "definitions": {"valence_offset_eV": "The film's valence edge less the substrate's.", "conduction_offset_eV": "The film's conduction edge less the substrate's.", "work_of_separation_J_per_m2": "The energy to part the interface into two relaxed slabs, with the film still strained.", "shortest_distance_across_A": "The shortest distance between an atom of the substrate and one of the film.", "interface_dipole_eV": "How far joining raises the film's levels against the substrate's, from where a common vacuum level puts them."}, "search": ["the learned potential PET-MAD, with D3's dispersion, relaxed 32 placings, and has a work of separation of 0.53 J/m² for this one", "ZnSe ends, before relaxing and in one cell of its face, in ZnSe, ZnSe at 2.0 Å", "Cs₂HgO₂ ends, before relaxing and in one cell of its face, in Cs₂HgO₂, Cs₂HgO₂ at 3.1 Å"], "other_endings": [], "bonding": "shortest distance across 1.96 Å (O–Zn, the film's atom first); contacts within 1.17 times their covalent radii and 0.7 Å of both atoms' shortest: O–Zn 2.2 per nm² at 1.96–1.98 Å, Cs–Se 6.7 per nm² at 3.43–3.74 Å, Cs–Zn 1.1 per nm² at 4.07 Å", "structure": {"cell_A": [[-7.983, 0.0, 0.0], [-3.991, -11.289, 0.0], [0.0, 0.0, 50.4]], "symbols": "Zn Se Zn Se Zn Se Zn Se Zn Se Zn Se Zn Se Zn Se Zn Se Zn Se Zn Se Zn Se Zn Se Zn Se Zn Se Zn Se Zn Se Zn Se Zn Se Zn Se Zn Se Zn Se Zn Se Zn Se Zn Se Zn Se Zn Se Zn Se Zn Se Zn Se Zn Se Zn Se Zn Se Zn Se Zn Se Zn Se Zn Se Zn Se Zn Se Zn Se Cs Cs Hg O O Cs Cs Hg O O Cs Cs Hg O O Cs Cs Hg O O Cs Cs Hg O O Cs Cs Hg O O Cs Cs Hg O O Cs Cs Hg O O Cs Cs Hg O O Cs Cs Hg O O Cs Cs Hg O O Cs Cs Hg O O", "substrate_atoms": 80, "positions_from_the_learned_potential_A": [[-5.99, -2.41, 7.53], [-3.99, -1.29, 6.89], [-7.98, -5.66, 8.96], [-5.99, -4.24, 9.06], [-5.99, -2.81, 11.06], [-7.98, -1.39, 11.02], [-7.98, -5.64, 13.03], [-5.99, -4.23, 13.03], [-5.99, -2.82, 15.03], [-7.98, -1.41, 15.03], [-7.98, -5.64, 17.02], [-5.99, -4.23, 17.02], [-5.99, -2.82, 19.02], [-7.98, -1.41, 19.02], [-7.98, -5.61, 20.97], [-5.99, -4.2, 21.03], [-6.01, -2.76, 23.05], [-7.98, -1.33, 23.11], [-7.96, -5.33, 24.42], [-5.96, -4.2, 25.05], [-2.0, -2.41, 7.53], [-7.99, -1.29, 6.89], [-3.99, -5.66, 8.96], [-2.0, -4.24, 9.06], [-1.99, -2.81, 11.06], [-3.99, -1.39, 11.02], [-3.99, -5.64, 13.03], [-2.0, -4.23, 13.03], [-2.0, -2.82, 15.03], [-3.99, -1.41, 15.03], [-3.99, -5.64, 17.02], [-2.0, -4.23, 17.02], [-2.0, -2.82, 19.02], [-3.99, -1.41, 19.02], [-4.0, -5.62, 20.98], [-2.0, -4.2, 21.03], [-1.97, -2.73, 23.01], [-4.0, -1.38, 23.06], [-3.96, -5.26, 24.36], [-1.96, -4.17, 25.02], [-5.99, -8.05, 7.53], [-3.99, -6.93, 6.89], [-3.99, -0.01, 8.96], [-5.99, -9.88, 9.06], [-5.99, -8.46, 11.06], [-7.98, -7.04, 11.02], [-3.99, 0.0, 13.03], [-5.99, -9.88, 13.03], [-5.99, -8.47, 15.03], [-7.98, -7.06, 15.03], [-3.99, 0.0, 17.02], [-5.99, -9.88, 17.02], [-5.99, -8.47, 19.02], [-7.98, -7.06, 19.02], [-3.99, -0.02, 21.03], [-5.98, -9.89, 21.01], [-6.0, -8.56, 23.06], [-7.99, -7.12, 22.9], [-8.07, -11.27, 25.1], [-6.04, -9.72, 25.14], [-9.98, -8.05, 7.53], [-7.99, -6.93, 6.89], [-7.98, -0.01, 8.96], [-9.98, -9.88, 9.06], [-9.98, -8.46, 11.06], [-3.99, -7.04, 11.02], [0.0, 0.0, 13.03], [-9.98, -9.88, 13.03], [-9.98, -8.47, 15.03], [-3.99, -7.06, 15.03], [0.0, 0.0, 17.02], [-9.98, -9.88, 17.02], [-9.98, -8.47, 19.02], [-3.99, -7.06, 19.02], [-7.98, -0.03, 21.04], [-9.98, -9.9, 20.99], [-9.97, -8.56, 23.02], [-3.99, -7.13, 22.92], [-3.94, -11.1, 25.15], [-9.96, -9.73, 25.1], [-10.98, -10.83, 43.5], [-9.71, -7.12, 43.51], [-6.36, -8.98, 43.37], [-8.18, -9.75, 43.36], [-4.54, -8.21, 43.35], [-4.01, -8.05, 40.39], [-8.69, -9.9, 40.39], [-7.35, -6.15, 40.49], [-9.18, -6.89, 40.49], [-11.51, -11.06, 40.49], [-10.99, -10.95, 37.37], [-9.69, -7.01, 37.37], [-6.35, -8.97, 37.37], [-8.25, -9.46, 37.37], [-4.44, -8.5, 37.37], [-4.0, -8.13, 34.32], [-8.69, -9.83, 34.32], [-7.35, -6.15, 34.32], [-9.25, -6.64, 34.31], [-7.43, -0.04, 34.32], [-10.98, -10.86, 31.28], [-9.72, -7.05, 31.25], [-6.33, -9.0, 31.26], [-8.18, -9.72, 31.23], [-4.48, -8.34, 31.26], [-3.97, -7.85, 27.55], [-8.3, -9.5, 28.14], [-7.35, -6.04, 28.34], [-9.22, -6.69, 28.36], [-8.01, -0.73, 26.86], [-5.0, -5.19, 43.5], [-3.72, -1.47, 43.51], [-8.36, -3.33, 43.37], [-2.19, -4.1, 43.36], [-6.54, -2.57, 43.35], [-6.01, -2.41, 40.39], [-2.7, -4.25, 40.39], [-1.37, -0.51, 40.49], [-3.2, -1.24, 40.49], [-5.52, -5.42, 40.49], [-5.0, -5.3, 37.37], [-3.7, -1.37, 37.37], [-8.34, -3.33, 37.37], [-2.26, -3.82, 37.37], [-6.44, -2.86, 37.37], [-6.0, -2.48, 34.32], [-2.71, -4.19, 34.32], [-1.36, -0.5, 34.32], [-3.26, -0.99, 34.31], [-5.44, -5.68, 34.32], [-5.04, -5.27, 31.31], [-3.71, -1.42, 31.32], [-8.3, -3.25, 31.26], [-2.16, -3.93, 31.28], [-6.46, -2.53, 31.25], [-6.14, -2.4, 28.02], [-2.84, -4.3, 28.34], [-1.98, -1.0, 26.95], [-3.97, -0.95, 26.8], [-5.47, -5.48, 28.44]], "relaxed_positions_A": [[-5.99, -2.41, 7.53], [-3.99, -1.29, 6.89], [-7.98, -5.66, 8.96], [-5.99, -4.24, 9.06], [-5.99, -2.81, 11.06], [-7.98, -1.39, 11.02], [-7.98, -5.64, 13.03], [-5.99, -4.23, 13.03], [-5.99, -2.82, 15.03], [-7.98, -1.41, 15.03], [-7.98, -5.64, 17.02], [-5.99, -4.23, 17.02], [-5.99, -2.82, 19.02], [-7.98, -1.41, 19.02], [-7.98, -5.62, 20.96], [-5.99, -4.2, 21.03], [-6.01, -2.77, 23.05], [-7.97, -1.33, 23.12], [-7.95, -5.33, 24.43], [-5.96, -4.21, 25.05], [-2.0, -2.41, 7.53], [-7.99, -1.29, 6.89], [-3.99, -5.66, 8.96], [-2.0, -4.24, 9.06], [-1.99, -2.81, 11.06], [-3.99, -1.39, 11.02], [-3.99, -5.64, 13.03], [-2.0, -4.23, 13.03], [-2.0, -2.82, 15.03], [-3.99, -1.41, 15.03], [-3.99, -5.64, 17.02], [-2.0, -4.23, 17.02], [-2.0, -2.82, 19.02], [-3.99, -1.41, 19.02], [-4.0, -5.62, 20.97], [-2.0, -4.2, 21.03], [-1.97, -2.73, 23.02], [-4.0, -1.38, 23.06], [-3.95, -5.25, 24.35], [-1.94, -4.16, 25.04], [-5.99, -8.05, 7.53], [-3.99, -6.93, 6.89], [-3.99, -0.01, 8.96], [-5.99, -9.88, 9.06], [-5.99, -8.46, 11.06], [-7.98, -7.04, 11.02], [-3.99, 0.0, 13.03], [-5.99, -9.88, 13.03], [-5.99, -8.47, 15.03], [-7.98, -7.06, 15.03], [-3.99, 0.0, 17.02], [-5.99, -9.88, 17.02], [-5.99, -8.47, 19.02], [-7.98, -7.06, 19.02], [-3.99, -0.01, 21.03], [-5.98, -9.89, 21.01], [-6.0, -8.56, 23.06], [-7.99, -7.12, 22.9], [-8.07, -11.28, 25.1], [-6.05, -9.73, 25.14], [-9.98, -8.05, 7.53], [-7.99, -6.93, 6.89], [-7.98, -0.01, 8.96], [-9.98, -9.88, 9.06], [-9.98, -8.46, 11.06], [-3.99, -7.04, 11.02], [0.0, 0.0, 13.03], [-9.98, -9.88, 13.03], [-9.98, -8.47, 15.03], [-3.99, -7.06, 15.03], [0.0, 0.0, 17.02], [-9.98, -9.88, 17.02], [-9.98, -8.47, 19.02], [-3.99, -7.06, 19.02], [-7.98, -0.03, 21.05], [-9.98, -9.9, 21.0], [-9.97, -8.57, 23.03], [-3.98, -7.13, 22.93], [-3.95, -11.11, 25.15], [-9.96, -9.74, 25.11], [-10.99, -10.82, 43.46], [-9.71, -7.11, 43.46], [-6.37, -8.97, 43.32], [-8.19, -9.74, 43.32], [-4.55, -8.2, 43.31], [-4.02, -8.04, 40.34], [-8.7, -9.89, 40.34], [-7.36, -6.14, 40.44], [-9.19, -6.87, 40.45], [-11.52, -11.05, 40.44], [-10.99, -10.94, 37.32], [-9.7, -7.0, 37.32], [-6.36, -8.96, 37.32], [-8.26, -9.45, 37.32], [-4.45, -8.49, 37.32], [-4.01, -8.11, 34.27], [-8.7, -9.82, 34.27], [-7.35, -6.14, 34.27], [-9.26, -6.63, 34.27], [-7.44, -0.02, 34.27], [-10.98, -10.85, 31.21], [-9.73, -7.05, 31.23], [-6.35, -9.0, 31.26], [-8.19, -9.72, 31.23], [-4.5, -8.33, 31.27], [-3.96, -7.81, 27.51], [-8.29, -9.5, 28.13], [-7.36, -6.04, 28.38], [-9.22, -6.68, 28.39], [-8.01, -0.71, 26.89], [-5.0, -5.18, 43.46], [-3.73, -1.46, 43.46], [-8.36, -3.32, 43.32], [-2.2, -4.09, 43.32], [-6.55, -2.56, 43.31], [-6.02, -2.39, 40.34], [-2.71, -4.24, 40.34], [-1.37, -0.49, 40.44], [-3.21, -1.23, 40.45], [-5.53, -5.41, 40.44], [-5.01, -5.29, 37.32], [-3.71, -1.35, 37.32], [-8.35, -3.31, 37.32], [-2.27, -3.8, 37.32], [-6.44, -2.85, 37.32], [-6.0, -2.47, 34.27], [-2.71, -4.18, 34.27], [-1.37, -0.49, 34.27], [-3.27, -0.98, 34.27], [-5.45, -5.67, 34.27], [-5.03, -5.26, 31.3], [-3.71, -1.42, 31.26], [-8.29, -3.25, 31.27], [-2.15, -3.93, 31.29], [-6.45, -2.52, 31.26], [-6.16, -2.41, 28.01], [-2.84, -4.29, 28.35], [-1.99, -0.99, 26.97], [-3.97, -0.96, 26.82], [-5.48, -5.47, 28.47]], "largest_force_eV_per_A": 0.033}, "notes_on_the_results": {"warnings": ["The joined cell has rearranged, moving an atom of O in Cs₂HgO₂ by 1.6 Å, and another search could end elsewhere.", "The crystals have begun to react or mix, and the values include that. These atoms have lost at least half of their shortest bonds to their own crystal, and are bonded to the other: 1 Cs of Cs₂HgO₂ (from O to Se)."]}, "run_times": ["structure search with the learned potential PET-MAD and D3 (140 atoms): 277 s on 16 vCPUs (AMD EPYC).", "r²SCAN+rVV10 potentials and edges of a bulk crystal in our DFT code, 2 runs (2 to 5 atoms): 5 to 7 s each on 16 vCPUs (AMD EPYC, Intel Xeon).", "HSE06 band edges of a bulk crystal in our DFT code, 2 runs (2 to 5 atoms): 6 to 11 s each on 16 vCPUs (AMD EPYC).", "r²SCAN+rVV10 relaxation of a slab in our DFT code, 3 runs (60 to 140 atoms): 49 to 206 s each on 16 vCPUs (AMD EPYC, Intel Xeon).", "r²SCAN+rVV10 single point of a slab in our DFT code, 3 runs (60 to 140 atoms): 45 to 200 s each on 16 vCPUs (Intel Xeon)."]}